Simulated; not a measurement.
{"formula": "Pd12P5", "space_group": "I4/m", "property": "Bader charges", "method": {"name": "r²SCAN, with Bader's analysis of the density", "program": "our DFT code", "known_error": "In our tests on over 100 crystals, our DFT code's and VASP's mean charges of an element differed by 0.01 e in the median, and by about 0.3 e at most, in perchlorates, where our DFT code's match a calculation with all the electrons."}, "notes": ["Sites are numbered by element in the order of the structure's list, and are given only where an element's atoms differ by 0.05 e or more.", "A Bader charge is not an oxidation state: in a salt it's usually smaller, and in an alloy it also counts how the atoms share the space.", "Our own script averages the atoms' charges, and gives any maximum of the density on a bond between two like atoms of a non-metal or metalloid to those atoms.", "Electrons between the atoms, as in an electride, count as an atom's unless the density has a maximum there."], "values": {"mean_charges_e": {"Pd": 0.0, "P": 0.01}, "charges_of_unlike_sites_e": {"P1": 0.05, "P2": 0.0}, "mean_basin_volumes_Å3": {"Pd": 15.2, "P": 13.3}}, "structure": {"cell": {"a": 9.403, "c": 5.624}, "sites": [["Pd", "8h", 0.0421, 0.3629, 0], ["Pd", "16i", 0.1269, 0.8314, 0.2526], ["P", "2a", 0, 0, 0], ["P", "8h", 0.203, 0.5566, 0]], "relaxed_in": "r²SCAN", "starting_structure": "a guess, made by putting other elements into another crystal's structure, and relaxing or resizing it with learned potentials"}, "ground_state": {"method": "r²SCAN", "program": "our DFT code", "energy_above_hull_meV_per_atom": 65, "magnetic_order": "none"}, "run_times": {"this_property": ["Our DFT code, r²SCAN single point with Bader charges (17 atoms, 360 k-points): 16 s on 16 vCPUs (Intel Xeon)."]}}